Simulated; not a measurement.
{"series": "O replaced by 2 X (2.6 per nm², or 1/2 for each (1×1) cell of the unreconstructed face), on bare anatase TiO₂(101)", "what_changes": "the halogen X", "about": "These values are gathered from the members' own records, and the series may have further members that aren't given here. A pair of members is compared in the methods that have both. The methods disagree on it if two put it in opposite orders, each by more than any stated margin, and it's otherwise too close to tell if one is within that margin. Signs are counted likewise. A percentage is null where the mean size is within the margin. Agreement between methods doesn't show that they're right.", "quantities": [{"quantity": "the mean energy of O(surface) + 2 HX(g) → 2 X(surface) + H₂O(g), in eV", "methods_and_checks": ["r²SCAN+rVV10, on the lowest structures that a search on learned potentials and DFT's relaxations found. A mean or a change counts from the starting surface. RPBE, rev-vdW-DF2 and HSE06 are single points on the r²SCAN+rVV10 structures and lattice, and of those only rev-vdW-DF2 has dispersion. The cell keeps the untreated lattice, so a modified layer can be strained. Energies have no zero-point, thermal or spin–orbit terms, and none is a barrier. These values haven't been checked against measurements."], "members": [{"member": "F", "note": "The added atoms lie on the surface, and break none of its back bonds.", "r²SCAN+rVV10": -1.55, "RPBE": -1.05, "rev-vdW-DF2": -1.31, "HSE06": -1.33}, {"member": "Cl", "note": "The added atoms lie on the surface, and break none of its back bonds.", "r²SCAN+rVV10": -1.06, "RPBE": -0.34, "rev-vdW-DF2": -0.9, "HSE06": -0.7}, {"member": "Br", "note": "The added atoms lie on the surface, and break none of its back bonds.", "r²SCAN+rVV10": -1.13, "RPBE": -0.29, "rev-vdW-DF2": -0.95, "HSE06": -0.7}], "agreement": {"margin": 0.03, "all methods": {"on_each_member's_sign": {"agree": 3, "disagree": 0}, "on_each_pair's_order": {"agree": 2, "disagree": 1}}, "RPBE against r²SCAN+rVV10": {"on_each_member's_sign": {"agree": 3, "disagree": 0}, "on_each_pair's_order": {"agree": 2, "disagree": 1}, "mean_difference": 0.687, "mean_absolute_difference_as_percent_of_the_mean_size": 55.1, "mean_absolute_difference_in_changes_between_members_as_percent_of_their_mean_size": 69.4}, "rev-vdW-DF2 against r²SCAN+rVV10": {"on_each_member's_sign": {"agree": 3, "disagree": 0}, "on_each_pair's_order": {"agree": 3, "disagree": 0}, "mean_difference": 0.193, "mean_absolute_difference_as_percent_of_the_mean_size": 15.5, "mean_absolute_difference_in_changes_between_members_as_percent_of_their_mean_size": 16.3}, "HSE06 against r²SCAN+rVV10": {"on_each_member's_sign": {"agree": 3, "disagree": 0}, "on_each_pair's_order": {"agree": 2, "disagree": 0, "too_close_to_tell": 1}, "mean_difference": 0.337, "mean_absolute_difference_as_percent_of_the_mean_size": 27.0, "mean_absolute_difference_in_changes_between_members_as_percent_of_their_mean_size": 42.9}}}, {"quantity": "the rise of the vacuum level over the slab's inside, in eV", "methods_and_checks": ["r²SCAN+rVV10, on the lowest structures that a search on learned potentials and DFT's relaxations found. A mean or a change counts from the starting surface. RPBE, rev-vdW-DF2 and HSE06 are single points on the r²SCAN+rVV10 structures and lattice, and of those only rev-vdW-DF2 has dispersion. The cell keeps the untreated lattice, so a modified layer can be strained. Energies have no zero-point, thermal or spin–orbit terms, and none is a barrier. These values haven't been checked against measurements."], "members": [{"member": "F", "r²SCAN+rVV10": 1.04, "RPBE": 1.01, "rev-vdW-DF2": 0.98, "HSE06": 1.12}, {"member": "Cl", "r²SCAN+rVV10": 0.97, "RPBE": 0.95, "rev-vdW-DF2": 0.83, "HSE06": 1.05}, {"member": "Br", "r²SCAN+rVV10": 0.88, "RPBE": 0.82, "rev-vdW-DF2": 0.69, "HSE06": 0.97}], "agreement": {"margin": 0.03, "all methods": {"on_each_member's_sign": {"agree": 3, "disagree": 0}, "on_each_pair's_order": {"agree": 3, "disagree": 0}}, "RPBE against r²SCAN+rVV10": {"on_each_member's_sign": {"agree": 3, "disagree": 0}, "on_each_pair's_order": {"agree": 3, "disagree": 0}, "mean_difference": -0.0367, "mean_absolute_difference_as_percent_of_the_mean_size": 3.8, "mean_absolute_difference_in_changes_between_members_as_percent_of_their_mean_size": 25.0}, "rev-vdW-DF2 against r²SCAN+rVV10": {"on_each_member's_sign": {"agree": 3, "disagree": 0}, "on_each_pair's_order": {"agree": 3, "disagree": 0}, "mean_difference": -0.13, "mean_absolute_difference_as_percent_of_the_mean_size": 13.5, "mean_absolute_difference_in_changes_between_members_as_percent_of_their_mean_size": 81.2}, "HSE06 against r²SCAN+rVV10": {"on_each_member's_sign": {"agree": 3, "disagree": 0}, "on_each_pair's_order": {"agree": 3, "disagree": 0}, "mean_difference": 0.0833, "mean_absolute_difference_as_percent_of_the_mean_size": 8.7, "mean_absolute_difference_in_changes_between_members_as_percent_of_their_mean_size": 6.2}}}, {"quantity": "the energy to take off TiX₄(g), in eV", "methods_and_checks": ["r²SCAN+rVV10. Each value is one local removal from the lowest structure that a search found, with ligands from within 5 Å. What stays behind was only relaxed, so a value is an upper bound, and can jump by several eV between members with the atom that was within reach and how well its hole heals. All the methods share those structures, so their agreement doesn't make such a jump a trend in etching. None has been checked against a measurement. RPBE, rev-vdW-DF2 and HSE06 are single points on the r²SCAN+rVV10 structures and lattice, and of those only rev-vdW-DF2 has dispersion. The cell keeps the untreated lattice, so a modified layer can be strained. Energies have no zero-point, thermal or spin–orbit terms, and none is a barrier."], "members": [{"member": "F", "note": "Bonds cut: 4 Ti–O and 3 Ti–F. It had 2 of its 4 ligands, and took 2 from other atoms.", "r²SCAN+rVV10": 3.68, "RPBE": 1.22, "rev-vdW-DF2": 2.9, "HSE06": 2.78}, {"member": "Cl", "note": "Bonds cut: 5 Ti–O and 5 Ti–Cl. It had 1 of its 4 ligands, and took 3 from other atoms.", "r²SCAN+rVV10": 6.22, "RPBE": 2.61, "rev-vdW-DF2": 5.36, "HSE06": 4.74}, {"member": "Br", "note": "Bonds cut: 5 Ti–O and 5 Ti–Br. It had 1 of its 4 ligands, and took 3 from other atoms.", "r²SCAN+rVV10": 6.21, "RPBE": 2.36, "rev-vdW-DF2": 5.35, "HSE06": 4.59}], "agreement": {"margin": 0.03, "all methods": {"on_each_member's_sign": {"agree": 3, "disagree": 0}, "on_each_pair's_order": {"agree": 2, "disagree": 0, "too_close_to_tell": 1}}, "RPBE against r²SCAN+rVV10": {"on_each_member's_sign": {"agree": 3, "disagree": 0}, "on_each_pair's_order": {"agree": 2, "disagree": 0, "too_close_to_tell": 1}, "mean_difference": -3.31, "mean_absolute_difference_as_percent_of_the_mean_size": 61.6, "mean_absolute_difference_in_changes_between_members_as_percent_of_their_mean_size": 54.7}, "rev-vdW-DF2 against r²SCAN+rVV10": {"on_each_member's_sign": {"agree": 3, "disagree": 0}, "on_each_pair's_order": {"agree": 2, "disagree": 0, "too_close_to_tell": 1}, "mean_difference": -0.833, "mean_absolute_difference_as_percent_of_the_mean_size": 15.5, "mean_absolute_difference_in_changes_between_members_as_percent_of_their_mean_size": 3.1}, "HSE06 against r²SCAN+rVV10": {"on_each_member's_sign": {"agree": 3, "disagree": 0}, "on_each_pair's_order": {"agree": 2, "disagree": 0, "too_close_to_tell": 1}, "mean_difference": -1.33, "mean_absolute_difference_as_percent_of_the_mean_size": 24.8, "mean_absolute_difference_in_changes_between_members_as_percent_of_their_mean_size": 28.3}}}]}